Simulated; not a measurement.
{"series": "Wet etching by F⁻ with NH₄⁺, with 3 further water molecules: Ge–SiH₃, with H or OH on the centre", "what_changes": "the number of OH groups on the centre", "about": "These values are gathered from the members' own records, and the series may have further members that aren't given here. A pair of members is compared in the methods that have both. The methods disagree on it if two put it in opposite orders, each by more than any stated margin, and it's otherwise too close to tell if one is within that margin. Signs are counted likewise. A percentage is null where the mean size is within the margin. Agreement between methods doesn't show that they're right.", "quantities": [{"quantity": "the free-energy barrier at 25 °C, in kJ/mol, as the largest rise from the separate reactants, their complex or an intermediate", "methods_and_checks": ["Each cluster is a free molecule, whose name gives the bond that breaks after a dash, or as atoms 1 and 2 of its SMILES, and one step's rate isn't a film's etch rate. The functionals' values are def2-TZVPD single points by PySCF 2.15.1, in SMD water unless another continuum is named, on B3LYP-D4's structures, which a learned potential proposed, and with B3LYP-D4's vibrations. Any CCSD(T) is Psi4 1.11's DLPNO, with MP2's correction to the basis limit and ωB97M-V's solvation. The separate reactants are the cluster alone, and the etchant with its waters, each at 1 mol/L but for water, which is pure. Every method's barrier is along the path whose top is the lowest found by ωB97M-V, though it may start from a minimum beside that path, and every method's highest free energy is on that same path, which needn't be the lowest by the other methods. These calculations missed their check against measurements. ωB97M-V's barriers are 13 kJ/mol (17%) off on average for molecules in water, and order 49 of 53 clearly different pairs rightly, but its differences are about as far off as the measured ones are large. Against films' etch rates it's 27 kJ/mol (30%) off for Si, Ge and their compounds, and 44 (54%) too low for metals' oxides. It orders only 24 of 35 clear pairs of films rightly, and wrongly makes nitride faster than silica in dilute HF, and Ge slower than Si in H₂O₂.", "The etchant's parts start together, and the cost of bringing them together from a dilute bath is left out."], "members": [{"member": "GeH₃–SiH₃", "note": "Direct. Its zero leaves out the coming together of F⁻ and NH₄⁺ from a dilute bath, whose free energy is −6 kJ/mol by ωB97M-V at 1 mol/L, from three waters round each. Its record lists a doubt.", "ωB97M-V": 175.2, "PBE0-D3(BJ)": 177.1, "r²SCAN-D4": 180.3, "LC-ωPBE-D3(BJ)": 194.2, "CCSD(T)": 190.4, "ωB97M-V in C-PCM": 178.9}, {"member": "GeH₂(OH)–SiH₃", "note": "Associative. Its zero leaves out the coming together of F⁻ and NH₄⁺ from a dilute bath, whose free energy is −6 kJ/mol by ωB97M-V at 1 mol/L, from three waters round each.", "ωB97M-V": 146.9, "PBE0-D3(BJ)": 144.4, "r²SCAN-D4": 146.6, "LC-ωPBE-D3(BJ)": 165.6, "ωB97M-V in C-PCM": 141.9}, {"member": "GeH(OH)₂–SiH₃", "note": "Associative. Its zero leaves out the coming together of F⁻ and NH₄⁺ from a dilute bath, whose free energy is −6 kJ/mol by ωB97M-V at 1 mol/L, from three waters round each.", "ωB97M-V": 149.3, "PBE0-D3(BJ)": 144.5, "r²SCAN-D4": 143.5, "LC-ωPBE-D3(BJ)": 168.2, "ωB97M-V in C-PCM": 136.5}, {"member": "Ge(OH)₃–SiH₃", "note": "Associative. Its zero leaves out the coming together of F⁻ and NH₄⁺ from a dilute bath, whose free energy is −6 kJ/mol by ωB97M-V at 1 mol/L, from three waters round each.", "ωB97M-V": 160.9, "PBE0-D3(BJ)": 156.7, "r²SCAN-D4": 156.6, "LC-ωPBE-D3(BJ)": 178.3, "ωB97M-V in C-PCM": 146.1}], "agreement": {"margin": 4.0, "all methods": {"on_each_member's_sign": {"agree": 4, "disagree": 0}, "on_each_pair's_order": {"agree": 5, "disagree": 0, "too_close_to_tell": 1}}, "PBE0-D3(BJ) against ωB97M-V": {"on_each_member's_sign": {"agree": 4, "disagree": 0}, "on_each_pair's_order": {"agree": 5, "disagree": 0, "too_close_to_tell": 1}, "mean_difference": -2.4, "mean_absolute_difference_as_percent_of_the_mean_size": 2.1, "mean_absolute_difference_in_changes_between_members_as_percent_of_their_mean_size": 22.6}, "r²SCAN-D4 against ωB97M-V": {"on_each_member's_sign": {"agree": 4, "disagree": 0}, "on_each_pair's_order": {"agree": 5, "disagree": 0, "too_close_to_tell": 1}, "mean_difference": -1.33, "mean_absolute_difference_as_percent_of_the_mean_size": 2.5, "mean_absolute_difference_in_changes_between_members_as_percent_of_their_mean_size": 38.0}, "LC-ωPBE-D3(BJ) against ωB97M-V": {"on_each_member's_sign": {"agree": 4, "disagree": 0}, "on_each_pair's_order": {"agree": 5, "disagree": 0, "too_close_to_tell": 1}, "mean_difference": 18.5, "mean_absolute_difference_as_percent_of_the_mean_size": 11.7, "mean_absolute_difference_in_changes_between_members_as_percent_of_their_mean_size": 5.2}, "ωB97M-V in C-PCM against ωB97M-V": {"on_each_member's_sign": {"agree": 4, "disagree": 0}, "on_each_pair's_order": {"agree": 5, "disagree": 0, "too_close_to_tell": 1}, "mean_difference": -7.23, "mean_absolute_difference_as_percent_of_the_mean_size": 5.7, "mean_absolute_difference_in_changes_between_members_as_percent_of_their_mean_size": 65.6}}}, {"quantity": "the path's highest free energy above the separate reactants at 25 °C, in kJ/mol", "methods_and_checks": ["Each cluster is a free molecule, whose name gives the bond that breaks after a dash, or as atoms 1 and 2 of its SMILES, and one step's rate isn't a film's etch rate. The functionals' values are def2-TZVPD single points by PySCF 2.15.1, in SMD water unless another continuum is named, on B3LYP-D4's structures, which a learned potential proposed, and with B3LYP-D4's vibrations. Any CCSD(T) is Psi4 1.11's DLPNO, with MP2's correction to the basis limit and ωB97M-V's solvation. The separate reactants are the cluster alone, and the etchant with its waters, each at 1 mol/L but for water, which is pure. Every method's barrier is along the path whose top is the lowest found by ωB97M-V, though it may start from a minimum beside that path, and every method's highest free energy is on that same path, which needn't be the lowest by the other methods. These calculations missed their check against measurements. ωB97M-V's barriers are 13 kJ/mol (17%) off on average for molecules in water, and order 49 of 53 clearly different pairs rightly, but its differences are about as far off as the measured ones are large. Against films' etch rates it's 27 kJ/mol (30%) off for Si, Ge and their compounds, and 44 (54%) too low for metals' oxides. It orders only 24 of 35 clear pairs of films rightly, and wrongly makes nitride faster than silica in dilute HF, and Ge slower than Si in H₂O₂.", "The etchant's parts start together, and the cost of bringing them together from a dilute bath is left out."], "members": [{"member": "GeH₃–SiH₃", "ωB97M-V": 175.2, "PBE0-D3(BJ)": 177.1, "r²SCAN-D4": 180.3, "LC-ωPBE-D3(BJ)": 194.2, "CCSD(T)": 190.4, "ωB97M-V in C-PCM": 178.9}, {"member": "GeH₂(OH)–SiH₃", "ωB97M-V": 146.9, "PBE0-D3(BJ)": 144.4, "r²SCAN-D4": 146.6, "LC-ωPBE-D3(BJ)": 165.6, "ωB97M-V in C-PCM": 141.9}, {"member": "GeH(OH)₂–SiH₃", "ωB97M-V": 149.3, "PBE0-D3(BJ)": 144.5, "r²SCAN-D4": 143.5, "LC-ωPBE-D3(BJ)": 168.2, "ωB97M-V in C-PCM": 136.5}, {"member": "Ge(OH)₃–SiH₃", "ωB97M-V": 160.9, "PBE0-D3(BJ)": 156.7, "r²SCAN-D4": 156.6, "LC-ωPBE-D3(BJ)": 178.3, "ωB97M-V in C-PCM": 146.1}], "agreement": {"margin": 4.0, "all methods": {"on_each_member's_sign": {"agree": 4, "disagree": 0}, "on_each_pair's_order": {"agree": 5, "disagree": 0, "too_close_to_tell": 1}}, "PBE0-D3(BJ) against ωB97M-V": {"on_each_member's_sign": {"agree": 4, "disagree": 0}, "on_each_pair's_order": {"agree": 5, "disagree": 0, "too_close_to_tell": 1}, "mean_difference": -2.4, "mean_absolute_difference_as_percent_of_the_mean_size": 2.1, "mean_absolute_difference_in_changes_between_members_as_percent_of_their_mean_size": 22.6}, "r²SCAN-D4 against ωB97M-V": {"on_each_member's_sign": {"agree": 4, "disagree": 0}, "on_each_pair's_order": {"agree": 5, "disagree": 0, "too_close_to_tell": 1}, "mean_difference": -1.33, "mean_absolute_difference_as_percent_of_the_mean_size": 2.5, "mean_absolute_difference_in_changes_between_members_as_percent_of_their_mean_size": 38.0}, "LC-ωPBE-D3(BJ) against ωB97M-V": {"on_each_member's_sign": {"agree": 4, "disagree": 0}, "on_each_pair's_order": {"agree": 5, "disagree": 0, "too_close_to_tell": 1}, "mean_difference": 18.5, "mean_absolute_difference_as_percent_of_the_mean_size": 11.7, "mean_absolute_difference_in_changes_between_members_as_percent_of_their_mean_size": 5.2}, "ωB97M-V in C-PCM against ωB97M-V": {"on_each_member's_sign": {"agree": 4, "disagree": 0}, "on_each_pair's_order": {"agree": 5, "disagree": 0, "too_close_to_tell": 1}, "mean_difference": -7.23, "mean_absolute_difference_as_percent_of_the_mean_size": 5.7, "mean_absolute_difference_in_changes_between_members_as_percent_of_their_mean_size": 65.6}}}]}